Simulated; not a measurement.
{"formula": "Sc2Ti3Sn4", "space_group": "P2_1/c", "property": "orbital make-up of the electronic states", "method": {"name": "r²SCAN, with Löwdin's projections of the states", "program": "our DFT code", "known_error": "In our tests on 61 crystals, our DFT code and VASP agreed within 0.05 eV on a centre and 1 point on a share nine times in ten, but another choice of orbitals often changes a share by 10 to 60% of itself, and typically moves a centre by 0.1 eV, or by 0.3 for an early metal's d and 0.7 for a metal's p."}, "notes": ["Our DFT code projects the states on free atoms' orbitals, made orthogonal by Löwdin's method, and our own script averages over energy, so counts and shares are approximate.", "A shell's centre is the mean energy of the middle 80% of its filled states, over all its element's atoms, and its marks are the means around their 10% and 90% points. Its count includes its share of the bonds, so a formally empty shell has one too.", "Energies are from the Fermi level, and states are counted down to −17 eV. A shell may have gaps between its marks, so its centre is a mean and needn't be a level. Weight in a distant band can pull a mark far out, and the centre too.", "Densities of states are of both spins, and are converged to about 5%, except beside narrow peaks and in dips. Those at the Fermi level are averaged over about 0.1 eV, so beside a steep edge they take in its tail.", "The rest of the states lies in shells that aren't named, such as most elements' outer s, or in no orbital, as between the atoms. Most metals' empty p shells aren't projected on, so their neighbours' counts and shares take in part of that weight.", "The d shell of Sc is wide enough to take in part of the neighbours' states, so its weight in the filled states and at the Fermi level can be too high.", "These states are calculated without spin–orbit coupling, which would split Sn 5p.", "The remaining notes are on the crystal's structure and ground state.", "r²SCAN can give a metal moments that are too large, or that the real one lacks, and can choose the wrong order."], "structure": {"cell": {"a": 7.47, "b": 7.46, "c": 7.308, "beta": 110.88}, "sites": [["Sc", "4e", 0.3132, 0.1727, 0.4505], ["Ti", "2a", 0, 0, 0], ["Ti", "4e", 0.2478, 0.6696, 0.2574], ["Sn", "4e", 0.0134, 0.1394, 0.6434], ["Sn", "4e", 0.4157, 0.5369, 0.6588]], "relaxed_in": "r²SCAN", "starting_structure": "a guess, made by putting other elements into another crystal's structure, and relaxing or resizing it with learned potentials"}, "values": {"filled_shells": {"Sc 3d": {"electrons_per_atom": 1.9, "centre_eV": -1.66, "lower_mark_eV": -5.3, "upper_mark_eV": -0.3}, "Ti 3d": {"electrons_per_atom": 2.9, "centre_eV": -1.42, "lower_mark_eV": -4.2, "upper_mark_eV": -0.3}, "Sn 5s": {"electrons_per_atom": 1.4, "centre_eV": -7.86, "lower_mark_eV": -9.4, "upper_mark_eV": -5.0}, "Sn 5p": {"electrons_per_atom": 3.2, "centre_eV": -2.7, "lower_mark_eV": -5.3, "upper_mark_eV": -1.1}}, "states_at_the_fermi_level_per_eV_per_atom": 0.51, "mean_states_per_eV_per_atom_in_ranges_from_the_fermi_level": {"−1.5 to 0 eV": 0.7, "−0.3 to 0 eV": 0.58, "0 to 0.3 eV": 0.62, "0 to 1.5 eV": 0.86}, "shares_at_the_fermi_level_percent": {"Ti 3d": 60, "Sc 3d": 24, "Sn 5p": 9, "Sn 5s": 1, "the rest": 5}, "states_at_the_fermi_level_per_eV_per_atom_of_its_element": {"Sc 3d": 0.56, "Ti 3d": 0.92, "Sn 5s": 0.007, "Sn 5p": 0.11}}, "ground_state": {"method": "r²SCAN", "program": "our DFT code", "energy_above_hull_meV_per_atom": 0, "magnetic_order": "ferromagnetic"}, "notes_on_the_results": {"notes": ["Within 1.5 eV of the Fermi level the density of states, per eV and atom and averaged over about 0.1 eV, is highest (1.70) at the upper end of that range. Within 1.5 eV of the Fermi level it is lowest (0.51) at the Fermi level."]}, "run_times": {"this_property": ["Our DFT code, r²SCAN single point with density of states (18 atoms, 5×5×5 k-mesh, 900-point k-mesh for the density of states, spin-polarised): 5.1 min on 16 vCPUs (AMD EPYC)."]}}